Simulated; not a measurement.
{"series": "Adsorption of the compounds MCl4 on Si(100)-(2×1), with one F on each dimer atom", "what_changes": "the central atom M", "about": "These values are gathered from the members' own records, and the series may have further members that aren't given here. A pair of members is compared in the methods that have both. The methods disagree on it if two put it in opposite orders, each by more than any stated margin, and it's otherwise too close to tell if one is within that margin. Signs are counted likewise. A percentage is null where the mean size is within the margin. Agreement between methods doesn't show that they're right.", "quantities": [{"quantity": "adsorption energy, in eV", "methods_and_checks": ["Plane-wave PAW DFT, with one adsorbate in a periodic slab's cell. A learned potential proposed the poses, r²SCAN+rVV10 relaxed the best, and the other functionals took its lowest structure, which they relaxed again on metals and left as it was elsewhere, so another form may be lower in them. Each value is for the lowest structure found in which the adsorbate stays whole, counted from the clean slab and the free adsorbate, and is negative for binding. A member that reacted in every start, or in effect in its lowest structure, is missing. Reactions weren't searched for and no barrier was calculated, so a member with no remark on a lower product may be only metastable too. Members can also differ in their cell, as each one's coverage shows, and unlike surfaces in their slab's thickness and in how fully they're ended."], "members": [{"member": "SiCl4", "note": "0.8 per nm²; no bond to the surface; its class is unchecked against measurements", "r²SCAN+rVV10": -0.33, "rev-vdW-DF2": -0.24, "RPBE-D3": -0.14, "HSE06-D3": -0.36, "ωB97M-V": -0.37}, {"member": "ZrCl4", "note": "0.8 per nm²; Zr bonded to the surface's F at 2.65 Å; the search also met a lower product of a reaction, at -0.87 eV in r²SCAN+rVV10; its class is unchecked against measurements", "r²SCAN+rVV10": -0.68, "rev-vdW-DF2": -0.48, "RPBE-D3": -0.25, "HSE06-D3": -0.72, "ωB97M-V": -0.81}, {"member": "HfCl4", "note": "0.8 per nm²; Hf bonded to the surface's F at 2.49 Å; the search also met a lower product of a reaction, at -0.85 eV in r²SCAN+rVV10; its class is unchecked against measurements", "r²SCAN+rVV10": -0.64, "rev-vdW-DF2": -0.44, "RPBE-D3": -0.23, "HSE06-D3": -0.69, "ωB97M-V": -0.77}], "agreement": {"margin": 0.05, "all methods": {"on_each_member's_sign": {"agree": 3, "disagree": 0}, "on_each_pair's_order": {"agree": 2, "disagree": 0, "too_close_to_tell": 1}}, "rev-vdW-DF2 against r²SCAN+rVV10": {"on_each_member's_sign": {"agree": 3, "disagree": 0}, "on_each_pair's_order": {"agree": 2, "disagree": 0, "too_close_to_tell": 1}, "mean_difference": 0.163, "mean_absolute_difference_as_percent_of_the_mean_size": 29.7, "mean_absolute_difference_in_changes_between_members_as_percent_of_their_mean_size": 31.4}, "RPBE-D3 against r²SCAN+rVV10": {"on_each_member's_sign": {"agree": 3, "disagree": 0}, "on_each_pair's_order": {"agree": 2, "disagree": 0, "too_close_to_tell": 1}, "mean_difference": 0.343, "mean_absolute_difference_as_percent_of_the_mean_size": 62.4, "mean_absolute_difference_in_changes_between_members_as_percent_of_their_mean_size": 68.6}, "HSE06-D3 against r²SCAN+rVV10": {"on_each_member's_sign": {"agree": 3, "disagree": 0}, "on_each_pair's_order": {"agree": 2, "disagree": 0, "too_close_to_tell": 1}, "mean_difference": -0.04, "mean_absolute_difference_as_percent_of_the_mean_size": 7.3, "mean_absolute_difference_in_changes_between_members_as_percent_of_their_mean_size": 5.7}, "ωB97M-V against r²SCAN+rVV10": {"on_each_member's_sign": {"agree": 3, "disagree": 0}, "on_each_pair's_order": {"agree": 2, "disagree": 0, "too_close_to_tell": 1}, "mean_difference": -0.1, "mean_absolute_difference_as_percent_of_the_mean_size": 18.2, "mean_absolute_difference_in_changes_between_members_as_percent_of_their_mean_size": 25.7}}}]}